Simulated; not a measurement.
{"series": "O replaced by 2 F, on bare bixbyite In₂O₃(111)", "what_changes": "the coverage", "about": "These values are gathered from the members' own records, and the series may have further members that aren't given here. A pair of members is compared in the methods that have both. The methods disagree on it if two put it in opposite orders, each by more than any stated margin, and it's otherwise too close to tell if one is within that margin. Signs are counted likewise. A percentage is null where the mean size is within the margin. Agreement between methods doesn't show that they're right.", "quantities": [{"quantity": "the mean energy of O(surface) + 2 HF(g) → 2 F(surface) + H₂O(g), in eV", "methods_and_checks": ["r²SCAN+rVV10, on the lowest structures that a search on learned potentials and DFT's relaxations found. A mean or a change counts from the starting surface. RPBE, rev-vdW-DF2 and HSE06 are single points on the r²SCAN+rVV10 structures and lattice, and of those only rev-vdW-DF2 has dispersion. The cell keeps the untreated lattice, so a modified layer can be strained. Energies have no zero-point, thermal or spin–orbit terms, and none is a barrier. These values haven't been checked against measurements."], "members": [{"member": "0.6 per nm², or 1 for each (1×1) cell of the unreconstructed face", "note": "The added atoms lie on the surface, and break none of its back bonds.", "r²SCAN+rVV10": -2.35, "RPBE": -1.74, "rev-vdW-DF2": -1.99, "HSE06": -2.05}, {"member": "1.7 per nm², or 3 for each (1×1) cell of the unreconstructed face", "note": "The added atoms lie on the surface, and break none of its back bonds.", "r²SCAN+rVV10": -2.26, "RPBE": -1.7, "rev-vdW-DF2": -1.92, "HSE06": -1.97}, {"member": "3.4 per nm², or 6 for each (1×1) cell of the unreconstructed face", "note": "Back bonds broken in the cell, besides those of the atoms that were exchanged: 0. Added atoms that lie beneath a neighbour: 2.", "r²SCAN+rVV10": -1.92, "RPBE": -1.26, "rev-vdW-DF2": -1.55, "HSE06": -1.6}, {"member": "5.1 per nm², or 9 for each (1×1) cell of the unreconstructed face", "note": "Back bonds broken in the cell, besides those of the atoms that were exchanged: 3. Added atoms that lie beneath a neighbour: 3. New bonds among the surface's own atoms: 3 In–O.", "r²SCAN+rVV10": -1.76, "RPBE": -1.13, "rev-vdW-DF2": -1.4, "HSE06": -1.46}, {"member": "6.8 per nm², or 12 for each (1×1) cell of the unreconstructed face", "note": "Back bonds broken in the cell, besides those of the atoms that were exchanged: 3. Added atoms that lie beneath a neighbour: 6. New bonds among the surface's own atoms: 3 In–O.", "r²SCAN+rVV10": -1.71, "RPBE": -1.03, "rev-vdW-DF2": -1.34, "HSE06": -1.37}, {"member": "10.1 per nm², or 18 for each (1×1) cell of the unreconstructed face", "note": "Back bonds broken in the cell, besides those of the atoms that were exchanged: 1. Added atoms that lie beneath a neighbour: 11. New bonds among the surface's own atoms: 1 In–O.", "r²SCAN+rVV10": -1.56, "RPBE": -0.83, "rev-vdW-DF2": -1.18, "HSE06": -1.2}], "agreement": {"margin": 0.03, "all methods": {"on_each_member's_sign": {"agree": 6, "disagree": 0}, "on_each_pair's_order": {"agree": 15, "disagree": 0}}, "RPBE against r²SCAN+rVV10": {"on_each_member's_sign": {"agree": 6, "disagree": 0}, "on_each_pair's_order": {"agree": 15, "disagree": 0}, "mean_difference": 0.645, "mean_absolute_difference_as_percent_of_the_mean_size": 33.5, "mean_absolute_difference_in_changes_between_members_as_percent_of_their_mean_size": 18.9}, "rev-vdW-DF2 against r²SCAN+rVV10": {"on_each_member's_sign": {"agree": 6, "disagree": 0}, "on_each_pair's_order": {"agree": 15, "disagree": 0}, "mean_difference": 0.363, "mean_absolute_difference_as_percent_of_the_mean_size": 18.9, "mean_absolute_difference_in_changes_between_members_as_percent_of_their_mean_size": 4.2}, "HSE06 against r²SCAN+rVV10": {"on_each_member's_sign": {"agree": 6, "disagree": 0}, "on_each_pair's_order": {"agree": 15, "disagree": 0}, "mean_difference": 0.318, "mean_absolute_difference_as_percent_of_the_mean_size": 16.5, "mean_absolute_difference_in_changes_between_members_as_percent_of_their_mean_size": 8.5}}}, {"quantity": "the rise of the vacuum level over the slab's inside, in eV", "methods_and_checks": [{"for": ["0.6 per nm², or 1 for each (1×1) cell of the unreconstructed face", "1.7 per nm², or 3 for each (1×1) cell of the unreconstructed face"], "about": "r²SCAN+rVV10, on the lowest structures that a search on learned potentials and DFT's relaxations found. A mean or a change counts from the starting surface. RPBE, rev-vdW-DF2 and HSE06 are single points on the r²SCAN+rVV10 structures and lattice, and of those only rev-vdW-DF2 has dispersion. The cell keeps the untreated lattice, so a modified layer can be strained. Energies have no zero-point, thermal or spin–orbit terms, and none is a barrier. These values haven't been checked against measurements."}, {"for": ["3.4 per nm², or 6 for each (1×1) cell of the unreconstructed face", "5.1 per nm², or 9 for each (1×1) cell of the unreconstructed face", "6.8 per nm², or 12 for each (1×1) cell of the unreconstructed face", "10.1 per nm², or 18 for each (1×1) cell of the unreconstructed face"], "about": "r²SCAN+rVV10, on the lowest structures that a search on learned potentials and DFT's relaxations found. A mean or a change counts from the starting surface. RPBE, rev-vdW-DF2 and HSE06 are single points on the r²SCAN+rVV10 structures and lattice, and of those only rev-vdW-DF2 has dispersion. The cell keeps the untreated lattice, so a modified layer can be strained. Energies have no zero-point, thermal or spin–orbit terms, and none is a barrier. These values haven't been checked against measurements. A rebuilt layer's shift of levels depends on the structure that its search ended in, which all the methods share. In 76 such layers a second search moved it by a mean 22% (0.24 eV) in r²SCAN+rVV10, and by up to 2 eV, with a change of sign. It moved 78 plain overlayers' shifts by a mean 4%, and seven of those by 0.05 to 0.5 eV."}], "members": [{"member": "0.6 per nm², or 1 for each (1×1) cell of the unreconstructed face", "r²SCAN+rVV10": 0.13, "RPBE": 0.14, "rev-vdW-DF2": 0.13, "HSE06": 0.14}, {"member": "1.7 per nm², or 3 for each (1×1) cell of the unreconstructed face", "r²SCAN+rVV10": 0.42, "RPBE": 0.44, "rev-vdW-DF2": 0.43, "HSE06": 0.46}, {"member": "3.4 per nm², or 6 for each (1×1) cell of the unreconstructed face", "r²SCAN+rVV10": 0.66, "RPBE": 0.67, "rev-vdW-DF2": 0.65, "HSE06": 0.71}, {"member": "5.1 per nm², or 9 for each (1×1) cell of the unreconstructed face", "r²SCAN+rVV10": 0.68, "RPBE": 0.71, "rev-vdW-DF2": 0.7, "HSE06": 0.75}, {"member": "6.8 per nm², or 12 for each (1×1) cell of the unreconstructed face", "r²SCAN+rVV10": 0.81, "RPBE": 0.85, "rev-vdW-DF2": 0.83, "HSE06": 0.89}, {"member": "10.1 per nm², or 18 for each (1×1) cell of the unreconstructed face", "r²SCAN+rVV10": 1.3, "RPBE": 1.31, "rev-vdW-DF2": 1.28, "HSE06": 1.41}], "agreement": {"margin": 0.03, "all methods": {"on_each_member's_sign": {"agree": 6, "disagree": 0}, "on_each_pair's_order": {"agree": 14, "disagree": 0, "too_close_to_tell": 1}}, "RPBE against r²SCAN+rVV10": {"on_each_member's_sign": {"agree": 6, "disagree": 0}, "on_each_pair's_order": {"agree": 14, "disagree": 0, "too_close_to_tell": 1}, "mean_difference": 0.02, "mean_absolute_difference_as_percent_of_the_mean_size": 3.0, "mean_absolute_difference_in_changes_between_members_as_percent_of_their_mean_size": 3.1}, "rev-vdW-DF2 against r²SCAN+rVV10": {"on_each_member's_sign": {"agree": 6, "disagree": 0}, "on_each_pair's_order": {"agree": 14, "disagree": 0, "too_close_to_tell": 1}, "mean_difference": 0.00333, "mean_absolute_difference_as_percent_of_the_mean_size": 2.0, "mean_absolute_difference_in_changes_between_members_as_percent_of_their_mean_size": 4.3}, "HSE06 against r²SCAN+rVV10": {"on_each_member's_sign": {"agree": 6, "disagree": 0}, "on_each_pair's_order": {"agree": 14, "disagree": 0, "too_close_to_tell": 1}, "mean_difference": 0.06, "mean_absolute_difference_as_percent_of_the_mean_size": 9.0, "mean_absolute_difference_in_changes_between_members_as_percent_of_their_mean_size": 9.1}}}, {"quantity": "the energy to take off InF₃(g), in eV", "methods_and_checks": ["r²SCAN+rVV10. Each value is one local removal from the lowest structure that a search found, with ligands from within 5 Å. What stays behind was only relaxed, so a value is an upper bound, and can jump by several eV between members with the atom that was within reach and how well its hole heals. All the methods share those structures, so their agreement doesn't make such a jump a trend in etching. None has been checked against a measurement. RPBE, rev-vdW-DF2 and HSE06 are single points on the r²SCAN+rVV10 structures and lattice, and of those only rev-vdW-DF2 has dispersion. The cell keeps the untreated lattice, so a modified layer can be strained. Energies have no zero-point, thermal or spin–orbit terms, and none is a barrier."], "members": [{"member": "1.7 per nm², or 3 for each (1×1) cell of the unreconstructed face", "note": "Bonds cut: 3 In–O and 6 In–F. It had 3 of its 3 ligands already.", "r²SCAN+rVV10": 7.54, "RPBE": 4.88, "rev-vdW-DF2": 6.41, "HSE06": 6.2}, {"member": "3.4 per nm², or 6 for each (1×1) cell of the unreconstructed face", "note": "Bonds cut: 3 In–O and 4 In–F. It had 3 of its 3 ligands already.", "r²SCAN+rVV10": 5.94, "RPBE": 3.1, "rev-vdW-DF2": 4.86, "HSE06": 4.46}, {"member": "5.1 per nm², or 9 for each (1×1) cell of the unreconstructed face", "note": "Bonds cut: 2 In–O and 4 In–F. It had 3 of its 3 ligands already.", "r²SCAN+rVV10": 5.11, "RPBE": 2.48, "rev-vdW-DF2": 4.08, "HSE06": 3.84}, {"member": "6.8 per nm², or 12 for each (1×1) cell of the unreconstructed face", "note": "Bonds cut: 2 In–O and 4 In–F. It had 3 of its 3 ligands already.", "r²SCAN+rVV10": 5.81, "RPBE": 3.05, "rev-vdW-DF2": 4.73, "HSE06": 4.45}, {"member": "10.1 per nm², or 18 for each (1×1) cell of the unreconstructed face", "note": "Bonds cut: 6 In–F. It had 3 of its 3 ligands already.", "r²SCAN+rVV10": 4.16, "RPBE": 0.56, "rev-vdW-DF2": 2.86, "HSE06": 2.41}], "agreement": {"margin": 0.03, "all methods": {"on_each_member's_sign": {"agree": 5, "disagree": 0}, "on_each_pair's_order": {"agree": 9, "disagree": 0, "too_close_to_tell": 1}}, "RPBE against r²SCAN+rVV10": {"on_each_member's_sign": {"agree": 5, "disagree": 0}, "on_each_pair's_order": {"agree": 10, "disagree": 0}, "mean_difference": -2.9, "mean_absolute_difference_as_percent_of_the_mean_size": 50.7, "mean_absolute_difference_in_changes_between_members_as_percent_of_their_mean_size": 27.9}, "rev-vdW-DF2 against r²SCAN+rVV10": {"on_each_member's_sign": {"agree": 5, "disagree": 0}, "on_each_pair's_order": {"agree": 10, "disagree": 0}, "mean_difference": -1.12, "mean_absolute_difference_as_percent_of_the_mean_size": 19.7, "mean_absolute_difference_in_changes_between_members_as_percent_of_their_mean_size": 7.8}, "HSE06 against r²SCAN+rVV10": {"on_each_member's_sign": {"agree": 5, "disagree": 0}, "on_each_pair's_order": {"agree": 9, "disagree": 0, "too_close_to_tell": 1}, "mean_difference": -1.44, "mean_absolute_difference_as_percent_of_the_mean_size": 25.2, "mean_absolute_difference_in_changes_between_members_as_percent_of_their_mean_size": 14.5}}}]}